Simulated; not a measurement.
{"series": "Thermal ALD on NiSi₂(111) from Ni(tmeda)Cl2", "what_changes": "the co-reactant", "about": "These values are gathered from the members' own records, and the series may have further members that aren't given here. A pair of members is compared in the methods that have both. The methods disagree on it if two put it in opposite orders, each by more than any stated margin, and it's otherwise too close to tell if one is within that margin. Signs are counted likewise. A percentage is null where the mean size is within the margin. Agreement between methods doesn't show that they're right.", "quantities": [{"quantity": "the lowest temperature at which the film grows, limited or not, in K", "methods_and_checks": ["Our own mean-field simulations of thermal ALD on one face of the film, every 25 °C from 50 to 650 °C, with rate constants from plane-wave DFT: rev-vdW-DF2's structures and vibrations, and each functional's single points. Doses are 10 Pa of the precursor for 2 s and 100 Pa of each co-reactant for 10 s. optB88-vdW is close kin to rev-vdW-DF2, and RPBE has no dispersion, which can give a molecule a false barrier to landing. The model has only the film's own surface and buries free carbon only where a quantity says so, so it can miss the decomposition that ends a real window. It assumes that by-products never return, so that an uphill cycle can run, that a dose of Si or B limits itself, and that just one layer of a compound film can react in a cycle, and mixes freely. It also assumes that H and a co-reactant's own species don't crowd the precursor's, though in DFT's layers they do. Many windows rest on that, so a note gives rev-vdW-DF2's value with shared crowding where it differs. Each cycle has its own list of steps, whose choice can change a carbon-bearing precursor's growth hundreds of times, and decide whether there is any. A full layer can jam, since a step's products need their whole size in it, which can give a false lack of growth. Growth can be very sensitive to those sizes: making one residue 7% smaller cut one cycle's a hundredfold, and giving fragments that differ only in H their own sizes, in place of one, moved some onsets by over 200 K, in several functionals alike. Growth counts as the film's where it's near its composition, the precursor doesn't go on depositing with its residues, and no one foreign solid stays favoured, with over one atom a nm² of its foreign elements on the face, through all the doses (in unlimited growth, the precursor's) of the last cycle, or of most of the last ones where they swing. One usually is after some dose, so a real film may be impure. Growth doesn't count as self-limited where a longer dose of the precursor, or of a co-reactant with Al or Zn, was found to raise the deposit steeply, to several layers. All four functionals put every checked deposition from a halide, a carbonyl or RuO4 too far uphill, by about half of its enthalpy's mean size, so a lack of growth, or etching, may be false even where they agree. This model missed our pass mark against published processes (70% of each outcome right, and temperatures within 50 K, better than guessing their median and 75% in order). So did an earlier version, whose cases guided its changes. It ran at its own doses, on flat faces, and is fitted to no case, but wasn't built blind to any. Growth counted, self-limited or not, at any temperature that the paper tried, unless one foreign solid stayed favoured. The figures are rev-vdW-DF2's. Its new cases are too few for a pass. Of 6 processes that grew the metal, it grew it in 3, but all of those are just old cases with one more dose. In 6 that grew an oxide or a nitride, it grew no metal, but nothing else either. For 7 precursors, its temperatures of decomposition were a mean 219 K from the published ones (42% of the absolute temperature; +162 K with its sign), or 120 K (23%; +40 K) if their carbon can become graphite, against 85 K for guessing their median. Many of the published ones are only upper bounds, and one is disputed. On the old cases, which are no test of the changes, it grew the metal in 19 of the 24 that did (RPBE in 4, and rev-vdW-DF2 in 2 if every adsorbate crowds every other), and wrongly in 3 of the 11 that didn't. It was off by 78 K (16%; +58 K) in 18 lowest reported temperatures of growth, against 47 K for guessing, and by 267 K (50%; +255 K) in 8 of decomposition, or 126 K (24%; +37 K) with graphite, against 86 K. Temperatures outside 50 to 650 °C count as those ends, and without graphite 9 of the 15 precursors didn't decompose below 650 °C. Most of the processes that grew the metal burn the ligands of Ru, Rh or Ir, and none confirms the model's growth from a chloride, or of a silicide or an aluminide. The model also missed our pass mark on published processes for Co, Cu, Ni, Pt, W and four nitrides, with no silicide or aluminide among them. They were listed beforehand, but the model was then changed after runs on closely related cycles, and a few weren't calculated. In rev-vdW-DF2 it grew the metal in 13 of 15 that did (7 if every adsorbate crowds every other, and 4 in RPBE), though two of those were only a Cu precursor's own decomposition. The count stayed at 13 until more of nitrogen's steps were added, which made it 14, but that came after these results had been seen, so the gain is no test. It grew the metal in just 2 of 12 more that had been set aside as poorer tests. It grew a conducting nitride in 2 of 10 that did, and only from 450 °C. Of 28 that gave an oxide, another nitride or nothing, it wrongly grew the conductor in 11 (4 with that crowding), and nothing in 14. With O₂ or O₃ as the only co-reactant, all 12 processes of Co, Cu, Ni and W really gave oxides, but it gave the metal in 7. It was off by a mean 122 K (23% of the absolute temperature; +89 K with its sign) in 11 lowest reported temperatures of growth, most of all on the nitrides, against 79 K for guessing their median. In 11 temperatures of decomposition, many only bounds and none on Cu or Ni, it was off by 264 K (51%; +264 K), or 135 K (26%; +84 K) with graphite, against 66 K. Those figures count as 650 °C the 2 that didn't grow below that, and the 7 that didn't decompose (1 with graphite)."], "members": [{"member": "Si2Cl6 and then H2", "note": "None up to 923 K in rev-vdW-DF2, r²SCAN+rVV10, optB88-vdW and RPBE. Any metal from the precursor by itself grows at this compound face's rates, though it would soon cover the face, so such growth may be false. The precursor's carbon has no sink in the model's main runs, so any that stays shuts the face, and limits the growth by assumption. A lack of deposition by the precursor alone, or a window's upper end, is therefore no sign that it's stable. In the other limit, if its carbon can also become graphite with no barrier, which may be too easy, the precursor alone first goes on depositing at 575 °C in rev-vdW-DF2. Only bare C atoms and chains become graphite, so any other fragments can jam the face, and delay that by over 100 K. Each functional takes free Ni(tmeda)Cl2 at its own lowest spin, with 0 unpaired electrons in rev-vdW-DF2, but 2 in r²SCAN+rVV10 and 2 in RPBE. On the face they all began from rev-vdW-DF2's spin, so one that favours another may bind it too weakly, by up to several tenths of an eV. At 250 °C in r²SCAN+rVV10, where no growth is given, Ni starts to deposit within 200 more cycles, though perhaps not as the pure film. A functional was run so long at one temperature at most, so growth may start late at others too. Near or below the simulated amounts of Ni* and Cl*, DFT's layers rebuild the face or react, so their saturation is unsure, and a real face may go on reacting."}, {"member": "Si2H6", "note": "None up to 923 K in RPBE. With shared crowding, 648 K. Any metal from the precursor by itself grows at this compound face's rates, though it would soon cover the face, so such growth may be false. The precursor's carbon has no sink in the model's main runs, so any that stays shuts the face, and limits the growth by assumption. A lack of deposition by the precursor alone, or a window's upper end, is therefore no sign that it's stable. In the other limit, if its carbon can also become graphite with no barrier, which may be too easy, the precursor alone first goes on depositing at 575 °C in rev-vdW-DF2. Only bare C atoms and chains become graphite, so any other fragments can jam the face, and delay that by over 100 K. Each functional takes free Ni(tmeda)Cl2 at its own lowest spin, with 0 unpaired electrons in rev-vdW-DF2, but 2 in r²SCAN+rVV10 and 2 in RPBE. On the face they all began from rev-vdW-DF2's spin, so one that favours another may bind it too weakly, by up to several tenths of an eV. In rev-vdW-DF2 at 150 to 400 °C a dose converts or removes nearly all of the main solid in the one layer within reach, so with a deeper reach it might go on. Near or below the simulated amounts of Ni* and Cl*, DFT's layers rebuild the face or react, so their saturation is unsure, and a real face may go on reacting.", "rev-vdW-DF2": 473.0, "r²SCAN+rVV10": 523.0, "optB88-vdW": 473.0}, {"member": "Si3H8", "note": "None up to 923 K in RPBE. With shared crowding, 698 K. Any metal from the precursor by itself grows at this compound face's rates, though it would soon cover the face, so such growth may be false. The precursor's carbon has no sink in the model's main runs, so any that stays shuts the face, and limits the growth by assumption. A lack of deposition by the precursor alone, or a window's upper end, is therefore no sign that it's stable. In the other limit, if its carbon can also become graphite with no barrier, which may be too easy, the precursor alone first goes on depositing at 575 °C in rev-vdW-DF2. Only bare C atoms and chains become graphite, so any other fragments can jam the face, and delay that by over 100 K. Each functional takes free Ni(tmeda)Cl2 at its own lowest spin, with 0 unpaired electrons in rev-vdW-DF2, but 2 in r²SCAN+rVV10 and 2 in RPBE. On the face they all began from rev-vdW-DF2's spin, so one that favours another may bind it too weakly, by up to several tenths of an eV. In rev-vdW-DF2 at 150 to 400 °C a dose converts or removes nearly all of the main solid in the one layer within reach, so with a deeper reach it might go on. Near or below the simulated amounts of Ni* and Cl*, DFT's layers rebuild the face or react, so their saturation is unsure, and a real face may go on reacting.", "rev-vdW-DF2": 423.0, "r²SCAN+rVV10": 473.0, "optB88-vdW": 448.0}, {"member": "SiCl4 and then H2", "note": "None up to 923 K in rev-vdW-DF2, r²SCAN+rVV10, optB88-vdW and RPBE. Any metal from the precursor by itself grows at this compound face's rates, though it would soon cover the face, so such growth may be false. The precursor's carbon has no sink in the model's main runs, so any that stays shuts the face, and limits the growth by assumption. A lack of deposition by the precursor alone, or a window's upper end, is therefore no sign that it's stable. In the other limit, if its carbon can also become graphite with no barrier, which may be too easy, the precursor alone first goes on depositing at 575 °C in rev-vdW-DF2. Only bare C atoms and chains become graphite, so any other fragments can jam the face, and delay that by over 100 K. Each functional takes free Ni(tmeda)Cl2 at its own lowest spin, with 0 unpaired electrons in rev-vdW-DF2, but 2 in r²SCAN+rVV10 and 2 in RPBE. On the face they all began from rev-vdW-DF2's spin, so one that favours another may bind it too weakly, by up to several tenths of an eV. At 250 °C in r²SCAN+rVV10, where no growth is given, Ni starts to deposit within 200 more cycles, though perhaps not as the pure film. A functional was run so long at one temperature at most, so growth may start late at others too. Near or below the simulated amounts of Ni* and Cl*, DFT's layers rebuild the face or react, so their saturation is unsure, and a real face may go on reacting."}, {"member": "SiH2Cl2", "note": "None up to 923 K in RPBE. With shared crowding, 848 K. Any metal from the precursor by itself grows at this compound face's rates, though it would soon cover the face, so such growth may be false. The precursor's carbon has no sink in the model's main runs, so any that stays shuts the face, and limits the growth by assumption. A lack of deposition by the precursor alone, or a window's upper end, is therefore no sign that it's stable. In the other limit, if its carbon can also become graphite with no barrier, which may be too easy, the precursor alone first goes on depositing at 575 °C in rev-vdW-DF2. Only bare C atoms and chains become graphite, so any other fragments can jam the face, and delay that by over 100 K. Each functional takes free Ni(tmeda)Cl2 at its own lowest spin, with 0 unpaired electrons in rev-vdW-DF2, but 2 in r²SCAN+rVV10 and 2 in RPBE. On the face they all began from rev-vdW-DF2's spin, so one that favours another may bind it too weakly, by up to several tenths of an eV. In rev-vdW-DF2 at 250 to 400 °C a dose converts or removes nearly all of the main solid in the one layer within reach, so with a deeper reach it might go on. Near or below the simulated amounts of Ni* and Cl*, DFT's layers rebuild the face or react, so their saturation is unsure, and a real face may go on reacting.", "rev-vdW-DF2": 648.0, "r²SCAN+rVV10": 673.0, "optB88-vdW": 698.0}, {"member": "SiH2I2", "note": "None up to 923 K in RPBE. With shared crowding, 723 K. Any metal from the precursor by itself grows at this compound face's rates, though it would soon cover the face, so such growth may be false. The precursor's carbon has no sink in the model's main runs, so any that stays shuts the face, and limits the growth by assumption. A lack of deposition by the precursor alone, or a window's upper end, is therefore no sign that it's stable. In the other limit, if its carbon can also become graphite with no barrier, which may be too easy, the precursor alone first goes on depositing at 575 °C in rev-vdW-DF2. Only bare C atoms and chains become graphite, so any other fragments can jam the face, and delay that by over 100 K. Each functional takes free Ni(tmeda)Cl2 at its own lowest spin, with 0 unpaired electrons in rev-vdW-DF2, but 2 in r²SCAN+rVV10 and 2 in RPBE. On the face they all began from rev-vdW-DF2's spin, so one that favours another may bind it too weakly, by up to several tenths of an eV. Near or below the simulated amounts of Ni* and Cl*, DFT's layers rebuild the face or react, so their saturation is unsure, and a real face may go on reacting.", "rev-vdW-DF2": 748.0, "r²SCAN+rVV10": 798.0, "optB88-vdW": 723.0}, {"member": "SiH3CH3", "note": "None up to 923 K in RPBE. With shared crowding, 848 K. Any metal from the precursor by itself grows at this compound face's rates, though it would soon cover the face, so such growth may be false. The precursor's carbon has no sink in the model's main runs, so any that stays shuts the face, and limits the growth by assumption. A lack of deposition by the precursor alone, or a window's upper end, is therefore no sign that it's stable. In the other limit, if its carbon can also become graphite with no barrier, which may be too easy, the precursor alone first goes on depositing at 575 °C in rev-vdW-DF2. Only bare C atoms and chains become graphite, so any other fragments can jam the face, and delay that by over 100 K. Each functional takes free Ni(tmeda)Cl2 at its own lowest spin, with 0 unpaired electrons in rev-vdW-DF2, but 2 in r²SCAN+rVV10 and 2 in RPBE. On the face they all began from rev-vdW-DF2's spin, so one that favours another may bind it too weakly, by up to several tenths of an eV. At 175 °C in rev-vdW-DF2; 200 °C in optB88-vdW, where no growth is given, Ni starts to deposit within 200 more cycles, though perhaps not as the pure film. A functional was run so long at one temperature at most, so growth may start late at others too. In rev-vdW-DF2 at 375 to 400 °C a dose converts or removes nearly all of the main solid in the one layer within reach, so with a deeper reach it might go on. Near or below the simulated amounts of Ni*, CH3* and Cl*, DFT's layers rebuild the face or react, so their saturation is unsure, and a real face may go on reacting.", "rev-vdW-DF2": 773.0, "r²SCAN+rVV10": 648.0, "optB88-vdW": 873.0}, {"member": "SiH3Cl", "note": "None up to 923 K in RPBE. With shared crowding, 673 K. Any metal from the precursor by itself grows at this compound face's rates, though it would soon cover the face, so such growth may be false. The precursor's carbon has no sink in the model's main runs, so any that stays shuts the face, and limits the growth by assumption. A lack of deposition by the precursor alone, or a window's upper end, is therefore no sign that it's stable. In the other limit, if its carbon can also become graphite with no barrier, which may be too easy, the precursor alone first goes on depositing at 575 °C in rev-vdW-DF2. Only bare C atoms and chains become graphite, so any other fragments can jam the face, and delay that by over 100 K. Each functional takes free Ni(tmeda)Cl2 at its own lowest spin, with 0 unpaired electrons in rev-vdW-DF2, but 2 in r²SCAN+rVV10 and 2 in RPBE. On the face they all began from rev-vdW-DF2's spin, so one that favours another may bind it too weakly, by up to several tenths of an eV. In rev-vdW-DF2 at 200 to 400 °C a dose converts or removes nearly all of the main solid in the one layer within reach, so with a deeper reach it might go on. Near or below the simulated amounts of Ni* and Cl*, DFT's layers rebuild the face or react, so their saturation is unsure, and a real face may go on reacting.", "rev-vdW-DF2": 523.0, "r²SCAN+rVV10": 598.0, "optB88-vdW": 523.0}, {"member": "SiH3N(CH3)2", "note": "None up to 923 K in RPBE. With shared crowding, 523 K. Any metal from the precursor by itself grows at this compound face's rates, though it would soon cover the face, so such growth may be false. The precursor's carbon has no sink in the model's main runs, so any that stays shuts the face, and limits the growth by assumption. A lack of deposition by the precursor alone, or a window's upper end, is therefore no sign that it's stable. In the other limit, if its carbon can also become graphite with no barrier, which may be too easy, the precursor alone first goes on depositing at 575 °C in rev-vdW-DF2. Only bare C atoms and chains become graphite, so any other fragments can jam the face, and delay that by over 100 K. Each functional takes free Ni(tmeda)Cl2 at its own lowest spin, with 0 unpaired electrons in rev-vdW-DF2, but 2 in r²SCAN+rVV10 and 2 in RPBE. On the face they all began from rev-vdW-DF2's spin, so one that favours another may bind it too weakly, by up to several tenths of an eV. In rev-vdW-DF2 at 150 to 400 °C a dose converts or removes nearly all of the main solid in the one layer within reach, so with a deeper reach it might go on. Near or below the simulated amounts of Ni* and Cl*, DFT's layers rebuild the face or react, so their saturation is unsure, and a real face may go on reacting.", "rev-vdW-DF2": 423.0, "r²SCAN+rVV10": 423.0, "optB88-vdW": 448.0}, {"member": "SiH4", "note": "None up to 923 K in RPBE. With shared crowding, 823 K. Any metal from the precursor by itself grows at this compound face's rates, though it would soon cover the face, so such growth may be false. The precursor's carbon has no sink in the model's main runs, so any that stays shuts the face, and limits the growth by assumption. A lack of deposition by the precursor alone, or a window's upper end, is therefore no sign that it's stable. In the other limit, if its carbon can also become graphite with no barrier, which may be too easy, the precursor alone first goes on depositing at 575 °C in rev-vdW-DF2. Only bare C atoms and chains become graphite, so any other fragments can jam the face, and delay that by over 100 K. Each functional takes free Ni(tmeda)Cl2 at its own lowest spin, with 0 unpaired electrons in rev-vdW-DF2, but 2 in r²SCAN+rVV10 and 2 in RPBE. On the face they all began from rev-vdW-DF2's spin, so one that favours another may bind it too weakly, by up to several tenths of an eV. Growth counts as self-limited at 650 °C in RPBE, though it's unlimited at a lower temperature. Only thresholds tell the two apart, so it may still rise in step with the dose. In rev-vdW-DF2 at 375 to 400 °C a dose converts or removes nearly all of the main solid in the one layer within reach, so with a deeper reach it might go on. Near or below the simulated amounts of Ni* and Cl*, DFT's layers rebuild the face or react, so their saturation is unsure, and a real face may go on reacting.", "rev-vdW-DF2": 773.0, "r²SCAN+rVV10": 648.0, "optB88-vdW": 848.0}, {"member": "SiH4 and then H2", "note": "None up to 923 K in RPBE. With shared crowding, 823 K. Any metal from the precursor by itself grows at this compound face's rates, though it would soon cover the face, so such growth may be false. The precursor's carbon has no sink in the model's main runs, so any that stays shuts the face, and limits the growth by assumption. A lack of deposition by the precursor alone, or a window's upper end, is therefore no sign that it's stable. In the other limit, if its carbon can also become graphite with no barrier, which may be too easy, the precursor alone first goes on depositing at 575 °C in rev-vdW-DF2. Only bare C atoms and chains become graphite, so any other fragments can jam the face, and delay that by over 100 K. Each functional takes free Ni(tmeda)Cl2 at its own lowest spin, with 0 unpaired electrons in rev-vdW-DF2, but 2 in r²SCAN+rVV10 and 2 in RPBE. On the face they all began from rev-vdW-DF2's spin, so one that favours another may bind it too weakly, by up to several tenths of an eV. In rev-vdW-DF2 at 375 to 400 °C a dose converts or removes nearly all of the main solid in the one layer within reach, so with a deeper reach it might go on. Near or below the simulated amounts of Ni* and Cl*, DFT's layers rebuild the face or react, so their saturation is unsure, and a real face may go on reacting.", "rev-vdW-DF2": 773.0, "r²SCAN+rVV10": 648.0, "optB88-vdW": 848.0}, {"member": "SiHCl3 and then H2", "note": "None up to 923 K in rev-vdW-DF2, r²SCAN+rVV10, optB88-vdW and RPBE. Any metal from the precursor by itself grows at this compound face's rates, though it would soon cover the face, so such growth may be false. The precursor's carbon has no sink in the model's main runs, so any that stays shuts the face, and limits the growth by assumption. A lack of deposition by the precursor alone, or a window's upper end, is therefore no sign that it's stable. In the other limit, if its carbon can also become graphite with no barrier, which may be too easy, the precursor alone first goes on depositing at 575 °C in rev-vdW-DF2. Only bare C atoms and chains become graphite, so any other fragments can jam the face, and delay that by over 100 K. Each functional takes free Ni(tmeda)Cl2 at its own lowest spin, with 0 unpaired electrons in rev-vdW-DF2, but 2 in r²SCAN+rVV10 and 2 in RPBE. On the face they all began from rev-vdW-DF2's spin, so one that favours another may bind it too weakly, by up to several tenths of an eV. In rev-vdW-DF2 at 375 to 400 °C a dose converts or removes nearly all of the main solid in the one layer within reach, so with a deeper reach it might go on. Near or below the simulated amounts of Ni* and Cl*, DFT's layers rebuild the face or react, so their saturation is unsure, and a real face may go on reacting."}], "agreement": {"margin": 25.0, "all methods": {"on_each_member's_sign": {"agree": 9, "disagree": 0}, "on_each_pair's_order": {"agree": 23, "disagree": 3, "too_close_to_tell": 10}}, "r²SCAN+rVV10 against rev-vdW-DF2": {"on_each_member's_sign": {"agree": 9, "disagree": 0}, "on_each_pair's_order": {"agree": 26, "disagree": 0, "too_close_to_tell": 10}, "mean_difference": -13.9, "mean_absolute_difference_as_percent_of_the_mean_size": 11.2, "mean_absolute_difference_in_changes_between_members_as_percent_of_their_mean_size": 52.7}, "optB88-vdW against rev-vdW-DF2": {"on_each_member's_sign": {"agree": 9, "disagree": 0}, "on_each_pair's_order": {"agree": 26, "disagree": 0, "too_close_to_tell": 10}, "mean_difference": 36.1, "mean_absolute_difference_as_percent_of_the_mean_size": 6.7, "mean_absolute_difference_in_changes_between_members_as_percent_of_their_mean_size": 27.5}}}, {"quantity": "the width of the film's window of self-limited growth up to 400 °C, in K (25 for each temperature in it)", "methods_and_checks": ["Our own mean-field simulations of thermal ALD on one face of the film, every 25 °C from 50 to 650 °C, with rate constants from plane-wave DFT: rev-vdW-DF2's structures and vibrations, and each functional's single points. Doses are 10 Pa of the precursor for 2 s and 100 Pa of each co-reactant for 10 s. optB88-vdW is close kin to rev-vdW-DF2, and RPBE has no dispersion, which can give a molecule a false barrier to landing. The model has only the film's own surface and buries free carbon only where a quantity says so, so it can miss the decomposition that ends a real window. It assumes that by-products never return, so that an uphill cycle can run, that a dose of Si or B limits itself, and that just one layer of a compound film can react in a cycle, and mixes freely. It also assumes that H and a co-reactant's own species don't crowd the precursor's, though in DFT's layers they do. Many windows rest on that, so a note gives rev-vdW-DF2's value with shared crowding where it differs. Each cycle has its own list of steps, whose choice can change a carbon-bearing precursor's growth hundreds of times, and decide whether there is any. A full layer can jam, since a step's products need their whole size in it, which can give a false lack of growth. Growth can be very sensitive to those sizes: making one residue 7% smaller cut one cycle's a hundredfold, and giving fragments that differ only in H their own sizes, in place of one, moved some onsets by over 200 K, in several functionals alike. Growth counts as the film's where it's near its composition, the precursor doesn't go on depositing with its residues, and no one foreign solid stays favoured, with over one atom a nm² of its foreign elements on the face, through all the doses (in unlimited growth, the precursor's) of the last cycle, or of most of the last ones where they swing. One usually is after some dose, so a real film may be impure. Growth doesn't count as self-limited where a longer dose of the precursor, or of a co-reactant with Al or Zn, was found to raise the deposit steeply, to several layers. All four functionals put every checked deposition from a halide, a carbonyl or RuO4 too far uphill, by about half of its enthalpy's mean size, so a lack of growth, or etching, may be false even where they agree. This model missed our pass mark against published processes (70% of each outcome right, and temperatures within 50 K, better than guessing their median and 75% in order). So did an earlier version, whose cases guided its changes. It ran at its own doses, on flat faces, and is fitted to no case, but wasn't built blind to any. Growth counted, self-limited or not, at any temperature that the paper tried, unless one foreign solid stayed favoured. The figures are rev-vdW-DF2's. Its new cases are too few for a pass. Of 6 processes that grew the metal, it grew it in 3, but all of those are just old cases with one more dose. In 6 that grew an oxide or a nitride, it grew no metal, but nothing else either. For 7 precursors, its temperatures of decomposition were a mean 219 K from the published ones (42% of the absolute temperature; +162 K with its sign), or 120 K (23%; +40 K) if their carbon can become graphite, against 85 K for guessing their median. Many of the published ones are only upper bounds, and one is disputed. On the old cases, which are no test of the changes, it grew the metal in 19 of the 24 that did (RPBE in 4, and rev-vdW-DF2 in 2 if every adsorbate crowds every other), and wrongly in 3 of the 11 that didn't. It was off by 78 K (16%; +58 K) in 18 lowest reported temperatures of growth, against 47 K for guessing, and by 267 K (50%; +255 K) in 8 of decomposition, or 126 K (24%; +37 K) with graphite, against 86 K. Temperatures outside 50 to 650 °C count as those ends, and without graphite 9 of the 15 precursors didn't decompose below 650 °C. Most of the processes that grew the metal burn the ligands of Ru, Rh or Ir, and none confirms the model's growth from a chloride, or of a silicide or an aluminide. The model also missed our pass mark on published processes for Co, Cu, Ni, Pt, W and four nitrides, with no silicide or aluminide among them. They were listed beforehand, but the model was then changed after runs on closely related cycles, and a few weren't calculated. In rev-vdW-DF2 it grew the metal in 13 of 15 that did (7 if every adsorbate crowds every other, and 4 in RPBE), though two of those were only a Cu precursor's own decomposition. The count stayed at 13 until more of nitrogen's steps were added, which made it 14, but that came after these results had been seen, so the gain is no test. It grew the metal in just 2 of 12 more that had been set aside as poorer tests. It grew a conducting nitride in 2 of 10 that did, and only from 450 °C. Of 28 that gave an oxide, another nitride or nothing, it wrongly grew the conductor in 11 (4 with that crowding), and nothing in 14. With O₂ or O₃ as the only co-reactant, all 12 processes of Co, Cu, Ni and W really gave oxides, but it gave the metal in 7. It was off by a mean 122 K (23% of the absolute temperature; +89 K with its sign) in 11 lowest reported temperatures of growth, most of all on the nitrides, against 79 K for guessing their median. In 11 temperatures of decomposition, many only bounds and none on Cu or Ni, it was off by 264 K (51%; +264 K), or 135 K (26%; +84 K) with graphite, against 66 K. Those figures count as 650 °C the 2 that didn't grow below that, and the 7 that didn't decompose (1 with graphite)."], "members": [{"member": "Si2Cl6 and then H2", "note": "Any metal from the precursor by itself grows at this compound face's rates, though it would soon cover the face, so such growth may be false. The precursor's carbon has no sink in the model's main runs, so any that stays shuts the face, and limits the growth by assumption. A lack of deposition by the precursor alone, or a window's upper end, is therefore no sign that it's stable. In the other limit, if its carbon can also become graphite with no barrier, which may be too easy, the precursor alone first goes on depositing at 575 °C in rev-vdW-DF2. Only bare C atoms and chains become graphite, so any other fragments can jam the face, and delay that by over 100 K. Each functional takes free Ni(tmeda)Cl2 at its own lowest spin, with 0 unpaired electrons in rev-vdW-DF2, but 2 in r²SCAN+rVV10 and 2 in RPBE. On the face they all began from rev-vdW-DF2's spin, so one that favours another may bind it too weakly, by up to several tenths of an eV. At 250 °C in r²SCAN+rVV10, where no growth is given, Ni starts to deposit within 200 more cycles, though perhaps not as the pure film. A functional was run so long at one temperature at most, so growth may start late at others too. Near or below the simulated amounts of Ni* and Cl*, DFT's layers rebuild the face or react, so their saturation is unsure, and a real face may go on reacting.", "rev-vdW-DF2": 0.0, "r²SCAN+rVV10": 0.0, "optB88-vdW": 0.0, "RPBE": 0.0}, {"member": "Si2H6", "note": "With shared crowding, 50 K. Any metal from the precursor by itself grows at this compound face's rates, though it would soon cover the face, so such growth may be false. The precursor's carbon has no sink in the model's main runs, so any that stays shuts the face, and limits the growth by assumption. A lack of deposition by the precursor alone, or a window's upper end, is therefore no sign that it's stable. In the other limit, if its carbon can also become graphite with no barrier, which may be too easy, the precursor alone first goes on depositing at 575 °C in rev-vdW-DF2. Only bare C atoms and chains become graphite, so any other fragments can jam the face, and delay that by over 100 K. Each functional takes free Ni(tmeda)Cl2 at its own lowest spin, with 0 unpaired electrons in rev-vdW-DF2, but 2 in r²SCAN+rVV10 and 2 in RPBE. On the face they all began from rev-vdW-DF2's spin, so one that favours another may bind it too weakly, by up to several tenths of an eV. In rev-vdW-DF2 at 150 to 400 °C a dose converts or removes nearly all of the main solid in the one layer within reach, so with a deeper reach it might go on. Near or below the simulated amounts of Ni* and Cl*, DFT's layers rebuild the face or react, so their saturation is unsure, and a real face may go on reacting.", "r²SCAN+rVV10": 175.0, "RPBE": 0.0}, {"member": "Si3H8", "note": "With shared crowding, 0 K. Any metal from the precursor by itself grows at this compound face's rates, though it would soon cover the face, so such growth may be false. The precursor's carbon has no sink in the model's main runs, so any that stays shuts the face, and limits the growth by assumption. A lack of deposition by the precursor alone, or a window's upper end, is therefore no sign that it's stable. In the other limit, if its carbon can also become graphite with no barrier, which may be too easy, the precursor alone first goes on depositing at 575 °C in rev-vdW-DF2. Only bare C atoms and chains become graphite, so any other fragments can jam the face, and delay that by over 100 K. Each functional takes free Ni(tmeda)Cl2 at its own lowest spin, with 0 unpaired electrons in rev-vdW-DF2, but 2 in r²SCAN+rVV10 and 2 in RPBE. On the face they all began from rev-vdW-DF2's spin, so one that favours another may bind it too weakly, by up to several tenths of an eV. In rev-vdW-DF2 at 150 to 400 °C a dose converts or removes nearly all of the main solid in the one layer within reach, so with a deeper reach it might go on. Near or below the simulated amounts of Ni* and Cl*, DFT's layers rebuild the face or react, so their saturation is unsure, and a real face may go on reacting.", "optB88-vdW": 250.0, "RPBE": 0.0}, {"member": "SiCl4 and then H2", "note": "Any metal from the precursor by itself grows at this compound face's rates, though it would soon cover the face, so such growth may be false. The precursor's carbon has no sink in the model's main runs, so any that stays shuts the face, and limits the growth by assumption. A lack of deposition by the precursor alone, or a window's upper end, is therefore no sign that it's stable. In the other limit, if its carbon can also become graphite with no barrier, which may be too easy, the precursor alone first goes on depositing at 575 °C in rev-vdW-DF2. Only bare C atoms and chains become graphite, so any other fragments can jam the face, and delay that by over 100 K. Each functional takes free Ni(tmeda)Cl2 at its own lowest spin, with 0 unpaired electrons in rev-vdW-DF2, but 2 in r²SCAN+rVV10 and 2 in RPBE. On the face they all began from rev-vdW-DF2's spin, so one that favours another may bind it too weakly, by up to several tenths of an eV. At 250 °C in r²SCAN+rVV10, where no growth is given, Ni starts to deposit within 200 more cycles, though perhaps not as the pure film. A functional was run so long at one temperature at most, so growth may start late at others too. Near or below the simulated amounts of Ni* and Cl*, DFT's layers rebuild the face or react, so their saturation is unsure, and a real face may go on reacting.", "rev-vdW-DF2": 0.0, "r²SCAN+rVV10": 0.0, "optB88-vdW": 0.0, "RPBE": 0.0}, {"member": "SiH2Cl2", "note": "With shared crowding, 0 K. Any metal from the precursor by itself grows at this compound face's rates, though it would soon cover the face, so such growth may be false. The precursor's carbon has no sink in the model's main runs, so any that stays shuts the face, and limits the growth by assumption. A lack of deposition by the precursor alone, or a window's upper end, is therefore no sign that it's stable. In the other limit, if its carbon can also become graphite with no barrier, which may be too easy, the precursor alone first goes on depositing at 575 °C in rev-vdW-DF2. Only bare C atoms and chains become graphite, so any other fragments can jam the face, and delay that by over 100 K. Each functional takes free Ni(tmeda)Cl2 at its own lowest spin, with 0 unpaired electrons in rev-vdW-DF2, but 2 in r²SCAN+rVV10 and 2 in RPBE. On the face they all began from rev-vdW-DF2's spin, so one that favours another may bind it too weakly, by up to several tenths of an eV. In rev-vdW-DF2 at 250 to 400 °C a dose converts or removes nearly all of the main solid in the one layer within reach, so with a deeper reach it might go on. Near or below the simulated amounts of Ni* and Cl*, DFT's layers rebuild the face or react, so their saturation is unsure, and a real face may go on reacting.", "rev-vdW-DF2": 50.0, "r²SCAN+rVV10": 25.0, "optB88-vdW": 0.0, "RPBE": 0.0}, {"member": "SiH2I2", "note": "Any metal from the precursor by itself grows at this compound face's rates, though it would soon cover the face, so such growth may be false. The precursor's carbon has no sink in the model's main runs, so any that stays shuts the face, and limits the growth by assumption. A lack of deposition by the precursor alone, or a window's upper end, is therefore no sign that it's stable. In the other limit, if its carbon can also become graphite with no barrier, which may be too easy, the precursor alone first goes on depositing at 575 °C in rev-vdW-DF2. Only bare C atoms and chains become graphite, so any other fragments can jam the face, and delay that by over 100 K. Each functional takes free Ni(tmeda)Cl2 at its own lowest spin, with 0 unpaired electrons in rev-vdW-DF2, but 2 in r²SCAN+rVV10 and 2 in RPBE. On the face they all began from rev-vdW-DF2's spin, so one that favours another may bind it too weakly, by up to several tenths of an eV. Near or below the simulated amounts of Ni* and Cl*, DFT's layers rebuild the face or react, so their saturation is unsure, and a real face may go on reacting.", "rev-vdW-DF2": 0.0, "r²SCAN+rVV10": 0.0, "optB88-vdW": 0.0, "RPBE": 0.0}, {"member": "SiH3CH3", "note": "Any metal from the precursor by itself grows at this compound face's rates, though it would soon cover the face, so such growth may be false. The precursor's carbon has no sink in the model's main runs, so any that stays shuts the face, and limits the growth by assumption. A lack of deposition by the precursor alone, or a window's upper end, is therefore no sign that it's stable. In the other limit, if its carbon can also become graphite with no barrier, which may be too easy, the precursor alone first goes on depositing at 575 °C in rev-vdW-DF2. Only bare C atoms and chains become graphite, so any other fragments can jam the face, and delay that by over 100 K. Each functional takes free Ni(tmeda)Cl2 at its own lowest spin, with 0 unpaired electrons in rev-vdW-DF2, but 2 in r²SCAN+rVV10 and 2 in RPBE. On the face they all began from rev-vdW-DF2's spin, so one that favours another may bind it too weakly, by up to several tenths of an eV. At 175 °C in rev-vdW-DF2; 200 °C in optB88-vdW, where no growth is given, Ni starts to deposit within 200 more cycles, though perhaps not as the pure film. A functional was run so long at one temperature at most, so growth may start late at others too. In rev-vdW-DF2 at 375 to 400 °C a dose converts or removes nearly all of the main solid in the one layer within reach, so with a deeper reach it might go on. Near or below the simulated amounts of Ni*, CH3* and Cl*, DFT's layers rebuild the face or react, so their saturation is unsure, and a real face may go on reacting.", "rev-vdW-DF2": 0.0, "r²SCAN+rVV10": 50.0, "optB88-vdW": 0.0, "RPBE": 0.0}, {"member": "SiH3Cl", "note": "With shared crowding, 25 K. Any metal from the precursor by itself grows at this compound face's rates, though it would soon cover the face, so such growth may be false. The precursor's carbon has no sink in the model's main runs, so any that stays shuts the face, and limits the growth by assumption. A lack of deposition by the precursor alone, or a window's upper end, is therefore no sign that it's stable. In the other limit, if its carbon can also become graphite with no barrier, which may be too easy, the precursor alone first goes on depositing at 575 °C in rev-vdW-DF2. Only bare C atoms and chains become graphite, so any other fragments can jam the face, and delay that by over 100 K. Each functional takes free Ni(tmeda)Cl2 at its own lowest spin, with 0 unpaired electrons in rev-vdW-DF2, but 2 in r²SCAN+rVV10 and 2 in RPBE. On the face they all began from rev-vdW-DF2's spin, so one that favours another may bind it too weakly, by up to several tenths of an eV. In rev-vdW-DF2 at 200 to 400 °C a dose converts or removes nearly all of the main solid in the one layer within reach, so with a deeper reach it might go on. Near or below the simulated amounts of Ni* and Cl*, DFT's layers rebuild the face or react, so their saturation is unsure, and a real face may go on reacting.", "rev-vdW-DF2": 175.0, "r²SCAN+rVV10": 100.0, "optB88-vdW": 175.0, "RPBE": 0.0}, {"member": "SiH3N(CH3)2", "note": "With shared crowding, 175 K. Any metal from the precursor by itself grows at this compound face's rates, though it would soon cover the face, so such growth may be false. The precursor's carbon has no sink in the model's main runs, so any that stays shuts the face, and limits the growth by assumption. A lack of deposition by the precursor alone, or a window's upper end, is therefore no sign that it's stable. In the other limit, if its carbon can also become graphite with no barrier, which may be too easy, the precursor alone first goes on depositing at 575 °C in rev-vdW-DF2. Only bare C atoms and chains become graphite, so any other fragments can jam the face, and delay that by over 100 K. Each functional takes free Ni(tmeda)Cl2 at its own lowest spin, with 0 unpaired electrons in rev-vdW-DF2, but 2 in r²SCAN+rVV10 and 2 in RPBE. On the face they all began from rev-vdW-DF2's spin, so one that favours another may bind it too weakly, by up to several tenths of an eV. In rev-vdW-DF2 at 150 to 400 °C a dose converts or removes nearly all of the main solid in the one layer within reach, so with a deeper reach it might go on. Near or below the simulated amounts of Ni* and Cl*, DFT's layers rebuild the face or react, so their saturation is unsure, and a real face may go on reacting.", "optB88-vdW": 250.0, "RPBE": 0.0}, {"member": "SiH4", "note": "Any metal from the precursor by itself grows at this compound face's rates, though it would soon cover the face, so such growth may be false. The precursor's carbon has no sink in the model's main runs, so any that stays shuts the face, and limits the growth by assumption. A lack of deposition by the precursor alone, or a window's upper end, is therefore no sign that it's stable. In the other limit, if its carbon can also become graphite with no barrier, which may be too easy, the precursor alone first goes on depositing at 575 °C in rev-vdW-DF2. Only bare C atoms and chains become graphite, so any other fragments can jam the face, and delay that by over 100 K. Each functional takes free Ni(tmeda)Cl2 at its own lowest spin, with 0 unpaired electrons in rev-vdW-DF2, but 2 in r²SCAN+rVV10 and 2 in RPBE. On the face they all began from rev-vdW-DF2's spin, so one that favours another may bind it too weakly, by up to several tenths of an eV. Growth counts as self-limited at 650 °C in RPBE, though it's unlimited at a lower temperature. Only thresholds tell the two apart, so it may still rise in step with the dose. In rev-vdW-DF2 at 375 to 400 °C a dose converts or removes nearly all of the main solid in the one layer within reach, so with a deeper reach it might go on. Near or below the simulated amounts of Ni* and Cl*, DFT's layers rebuild the face or react, so their saturation is unsure, and a real face may go on reacting.", "rev-vdW-DF2": 0.0, "r²SCAN+rVV10": 50.0, "optB88-vdW": 0.0, "RPBE": 0.0}, {"member": "SiH4 and then H2", "note": "Any metal from the precursor by itself grows at this compound face's rates, though it would soon cover the face, so such growth may be false. The precursor's carbon has no sink in the model's main runs, so any that stays shuts the face, and limits the growth by assumption. A lack of deposition by the precursor alone, or a window's upper end, is therefore no sign that it's stable. In the other limit, if its carbon can also become graphite with no barrier, which may be too easy, the precursor alone first goes on depositing at 575 °C in rev-vdW-DF2. Only bare C atoms and chains become graphite, so any other fragments can jam the face, and delay that by over 100 K. Each functional takes free Ni(tmeda)Cl2 at its own lowest spin, with 0 unpaired electrons in rev-vdW-DF2, but 2 in r²SCAN+rVV10 and 2 in RPBE. On the face they all began from rev-vdW-DF2's spin, so one that favours another may bind it too weakly, by up to several tenths of an eV. In rev-vdW-DF2 at 375 to 400 °C a dose converts or removes nearly all of the main solid in the one layer within reach, so with a deeper reach it might go on. Near or below the simulated amounts of Ni* and Cl*, DFT's layers rebuild the face or react, so their saturation is unsure, and a real face may go on reacting.", "rev-vdW-DF2": 0.0, "r²SCAN+rVV10": 50.0, "optB88-vdW": 0.0, "RPBE": 0.0}, {"member": "SiHCl3 and then H2", "note": "Any metal from the precursor by itself grows at this compound face's rates, though it would soon cover the face, so such growth may be false. The precursor's carbon has no sink in the model's main runs, so any that stays shuts the face, and limits the growth by assumption. A lack of deposition by the precursor alone, or a window's upper end, is therefore no sign that it's stable. In the other limit, if its carbon can also become graphite with no barrier, which may be too easy, the precursor alone first goes on depositing at 575 °C in rev-vdW-DF2. Only bare C atoms and chains become graphite, so any other fragments can jam the face, and delay that by over 100 K. Each functional takes free Ni(tmeda)Cl2 at its own lowest spin, with 0 unpaired electrons in rev-vdW-DF2, but 2 in r²SCAN+rVV10 and 2 in RPBE. On the face they all began from rev-vdW-DF2's spin, so one that favours another may bind it too weakly, by up to several tenths of an eV. In rev-vdW-DF2 at 375 to 400 °C a dose converts or removes nearly all of the main solid in the one layer within reach, so with a deeper reach it might go on. Near or below the simulated amounts of Ni* and Cl*, DFT's layers rebuild the face or react, so their saturation is unsure, and a real face may go on reacting.", "rev-vdW-DF2": 0.0, "r²SCAN+rVV10": 0.0, "optB88-vdW": 0.0, "RPBE": 0.0}]}]}